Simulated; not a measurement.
{"material": "amorphous Sb₂₃Ge₁₀Si₁₀Te₅₇", "family": "chalcogenide glasses", "design": {"Ge": 10, "As": 0, "Sb": 23, "Si": 10, "Ga": 0, "chalcogens": {"Te": 100}}, "nominal_atomic_percent": {"Sb": 23, "Ge": 10, "Si": 10, "Te": 57.0}, "method": "One small cell of this glass, which a learned potential quenched from the melt. r²SCAN-D3 in the DFT code relaxed the atoms without spin, in a cell whose volume the potential had set, and HSE06 was run on the result. A gap lies between a cell's highest filled and lowest empty levels at Γ. The gap without tail states leaves about four orbitals per hundred atoms out of each band. The formation energy is from the elements' crystals, with no correction. The quench is many orders of magnitude faster than any real melt's, and the glass has no hydrogen or pores, so a deposited film may be denser or lighter. This composition may crystallise or unmix when it is really melted. In tests r²SCAN-D3 lowered the potential's resting cells by 20 to 75 meV/atom, so the potential's structures are approximate.", "check_against_measurements": "None of these values has been checked against measurements.", "atoms_in_the_cell": {"Ge": 8, "Sb": 18, "Si": 8, "Te": 45}, "shows_crystalline_order": false, "formation_energy_ev_per_atom": 0.019, "r2scan_gap_ev": 0.367, "r2scan_gap_without_tail_states_ev": 1.035, "hse06_gap_ev": 0.55, "hse06_gap_without_tail_states_ev": 1.324, "relaxation": {"converged": true, "steps": 13, "energy_change_ev": -1.432, "largest_force_left_ev_per_angstrom": 0.03}, "structure_from_the_learned_potential": {"cubic_cell_side_angstrom": 13.961, "positions_angstrom": {"Ge": [[9.669, 1.3, 1.062], [0.074, 9.207, 11.981], [7.677, 7.569, 10.956], [0.962, 2.95, 12.398], [8.462, 7.472, 3.68], [5.639, 12.122, 1.959], [6.666, 11.59, 11.16], [11.314, 8.815, 2.187]], "Sb": [[5.423, 5.339, 4.991], [12.398, 13.87, 12.674], [9.776, 8.4, 7.324], [7.68, 8.997, 0.307], [3.197, 7.102, 12.443], [0.741, 1.235, 1.874], [1.156, 4.618, 6.609], [10.841, 4.554, 3.335], [11.11, 5.78, 11.415], [6.93, 7.665, 7.243], [13.269, 6.457, 9.574], [0.696, 9.806, 8.125], [12.773, 1.447, 6.694], [3.979, 12.274, 8.762], [8.1, 1.395, 10.518], [6.416, 10.106, 5.635], [3.035, 4.942, 1.749], [11.77, 2.784, 11.811]], "Si": [[8.272, 13.468, 0.325], [3.631, 12.395, 4.741], [11.232, 12.196, 7.241], [3.465, 0.676, 7.765], [10.586, 1.734, 9.723], [0.545, 8.196, 1.069], [5.513, 1.836, 7.508], [3.412, 3.86, 9.967]], "Te": [[5.914, 8.938, 9.545], [8.988, 2.434, 3.256], [9.462, 9.146, 12.037], [2.919, 12.095, 2.37], [1.289, 0.298, 13.104], [5.794, 3.789, 9.071], [0.175, 6.669, 12.942], [6.071, 13.118, 4.717], [2.59, 6.098, 9.185], [12.369, 9.26, 9.884], [5.994, 0.468, 0.599], [9.014, 5.532, 5.371], [5.854, 5.048, 2.196], [9.095, 12.995, 11.917], [5.471, 10.564, 13.372], [13.795, 3.71, 0.845], [6.401, 6.514, 12.961], [3.594, 3.716, 12.518], [9.154, 11.059, 8.134], [13.5, 10.424, 0.292], [9.691, 6.62, 1.461], [10.806, 3.228, 7.733], [10.782, 13.87, 5.418], [2.542, 9.628, 11.249], [12.011, 13.57, 9.322], [1.858, 1.975, 9.254], [9.873, 9.502, 4.606], [3.536, 10.21, 6.04], [7.411, 0.225, 7.987], [3.06, 8.282, 1.185], [11.83, 13.845, 1.506], [13.008, 6.504, 6.747], [8.747, 11.514, 1.828], [9.339, 3.145, 13.207], [1.229, 12.233, 9.415], [6.035, 8.564, 3.317], [8.975, 5.677, 9.603], [13.029, 10.851, 6.078], [5.626, 2.519, 5.102], [2.116, 0.232, 5.682], [3.378, 2.186, 2.298], [2.636, 5.979, 4.574], [4.788, 13.541, 11.134], [13.569, 3.112, 4.494], [13.394, 7.385, 3.162]]}}, "structure_relaxed_by_dft": {"cubic_cell_side_angstrom": 13.961, "positions_angstrom": {"Ge": [[9.666, 1.146, 1.146], [0.215, 9.245, 11.963], [7.591, 7.692, 10.883], [0.913, 3.11, 12.434], [8.647, 7.485, 3.525], [5.378, 12.084, 1.816], [6.546, 11.806, 11.085], [11.407, 9.012, 2.153]], "Sb": [[5.825, 5.197, 5.003], [12.471, 13.649, 12.745], [9.785, 8.231, 7.144], [7.491, 9.115, 0.26], [3.332, 7.024, 12.536], [0.705, 1.309, 2.035], [1.423, 4.738, 6.777], [11.041, 4.475, 3.011], [10.996, 5.731, 11.353], [6.901, 7.487, 7.153], [13.228, 6.524, 9.767], [0.737, 9.872, 8.237], [12.51, 1.326, 6.485], [4.042, 12.367, 8.981], [7.901, 1.479, 10.617], [6.407, 9.997, 5.545], [3.043, 4.764, 2.068], [11.779, 2.669, 11.701]], "Si": [[8.077, 13.513, 0.362], [3.6, 12.432, 4.699], [11.074, 12.152, 7.238], [3.497, 0.639, 7.838], [10.375, 1.698, 9.694], [0.645, 8.259, 1.072], [5.572, 1.73, 7.566], [3.49, 3.817, 10.012]], "Te": [[5.944, 8.949, 9.312], [9.074, 2.486, 3.274], [9.269, 9.352, 12.022], [2.596, 12.213, 2.402], [1.25, 0.492, 13.199], [5.808, 3.781, 8.996], [0.072, 6.77, 12.957], [6.043, 13.065, 4.71], [2.692, 6.031, 9.067], [12.392, 9.311, 9.871], [5.843, 0.558, 0.636], [9.214, 5.49, 5.163], [5.937, 4.774, 2.193], [8.932, 13.11, 11.958], [5.351, 10.695, 13.224], [13.908, 3.833, 0.938], [6.276, 6.434, 12.769], [3.653, 3.621, 12.531], [9.101, 10.83, 8.086], [13.657, 10.509, 0.266], [9.75, 6.911, 1.25], [10.822, 3.214, 7.707], [10.513, 13.65, 5.284], [2.678, 9.545, 11.191], [11.782, 13.537, 9.309], [1.865, 1.999, 9.233], [9.886, 9.563, 4.521], [3.566, 10.136, 5.849], [7.341, 0.033, 8.215], [3.161, 8.205, 1.211], [11.791, 13.686, 1.513], [13.211, 6.599, 6.878], [8.638, 11.447, 1.668], [9.671, 3.153, 13.469], [1.263, 12.316, 9.527], [6.115, 8.234, 3.318], [8.983, 5.962, 9.407], [13.048, 10.981, 6.197], [5.847, 2.352, 5.162], [2.117, 0.198, 5.779], [3.332, 2.076, 2.571], [2.975, 6.136, 4.787], [4.669, 13.76, 11.368], [13.302, 3.161, 4.472], [13.477, 7.491, 3.16]]}}, "run_times": ["a learned potential's quench at 0.5 K/ps in LAMMPS, 4 melts to a run, 4 runs (400 atoms): 5,565 to 5,622 s each on 4 vCPUs (AMD EPYC).", "a learned potential's quench of 6 small cells in LAMMPS (79 atoms): 208 s on 4 vCPUs (AMD EPYC).", "r²SCAN-D3 relaxation, 6 runs (79 atoms): 195 to 694 s each on 16 vCPUs (Intel Xeon).", "r²SCAN-D3 single point, 6 runs (79 atoms): 11 to 30 s each on 16 vCPUs (Intel Xeon).", "HSE06 single point, 6 runs (79 atoms): 41 to 89 s each on 16 vCPUs (Intel Xeon)."]}